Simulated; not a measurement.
{"material": "Ia-3 Ho₂O₃(100) on P2₁/m TiS₃(001)", "family": "junctions of semiconductors and insulators", "design": {"substrate": "TiS3", "film": "Ho2O3", "fit": 1}, "method": "One abrupt interface between two stoichiometric slabs in vacuum, at 0 K, with the film strained to the substrate. Indices are on the axes of each space group's standard setting. Each crystal was relaxed beforehand in r²SCAN+rVV10 in VASP. The learned potential PET-MAD ranked its faces and endings, and with D3 chose the arrangement, and but for magnetic metals and some other magnets set the film's thinning and inner displacements and each slab's far face, which DFT holds as they are. r²SCAN+rVV10 in our DFT code (PAW, 480 eV, dipole correction) relaxed up to 6 Å on each side of the interface, and the same atoms of each slab alone, for up to three pairs of endings. The values are those of the pair with the highest work of separation less the cost of its two cuts, which is the potential's less what the bare slabs gain in DFT. Band edges are those of the unstrained bulk crystals in HSE06, plus any spin–orbit shift from r²SCAN in VASP, lined up by the atoms' potentials in each slab's middle, and followed to the interface along any field there.", "check_against_measurements": {"summary": "The valence offsets were compared with published measurements on 103 pairs, whatever face was measured, and the conduction offsets on 40, many of them derived from measured gaps. They were 0.91 and 0.93 eV off (root mean square). Half of the valence offsets were within 0.38 eV, but 19 missed by over 1 eV, and the worst by 3.9 eV. Sorted afterwards, those with a face that is said to be made neutral by a partly filled plane, or with a warning of a field, did no better than predicting no change, and those with a gap of over 6 eV were about 1.2 eV off. The work and the dipole are unchecked. About a fifth of the library was added after this comparison: most of its magnets, ordered alloys and semimetals, every crystal of over 24 atoms, and those with Pr, Nd or a noble gas.", "properties": {"valence offset": {"bar": "missed, with a mean error in a change of 0.92 eV, against a bar of 0.35 and 1.76 for predicting no change", "least_change_taken_as_resolved": "0.95 eV"}, "conduction offset": {"bar": "missed, with a mean error in a change of 0.70 eV, against a bar of 0.35 and 1.42 for predicting no change", "least_change_taken_as_resolved": "0.95 eV"}}}, "known_limit": "Where our DFT code holds a lanthanide's 4f shell in the core, it uses pslibrary's PAW files with an added f projector. That projector was set by agreement with VASP, so a repeat in VASP isn't wholly independent.", "warnings": ["The 4f electrons of Ho are held in the core, as for a trivalent atom, by pslibrary's PAW files with an added f projector that was set by agreement with VASP.", "Only those faces of Ho₂O₃ that have small cells were tried, so it may have one of lower energy.", "Nothing tests how far the two crystals would react in time, or whether this interface could be grown. Other faces, endings or oxygen contents can give very different values."], "caution": "Some of these results are doubtful; see the notes after them.", "substrate": {"formula": "TiS3", "space_group": "P2_1/m", "lattice_lengths_A": [4.988, 3.403, 8.81], "face": "(001)", "cells_in_the_ending": 1, "outer_planes_before_relaxing": "S₂, Ti at 1.5 Å, S at 2.4 Å", "on_the_relaxed_bare_face": "each element's outermost atom lies at a depth of 0.0 Å for S and 1.5 Å for Ti", "hse06_gap_eV": 1.09, "r2scan_rvv10_gap_without_spin_orbit_coupling_eV": 0.49, "spin_orbit_coupling_included": false, "bare_ionisation_energy_eV": 5.85, "bare_electron_affinity_eV": 4.76}, "film": {"formula": "Ho2O3", "space_group": "Ia-3", "lattice_lengths_A": [10.5, 10.5, 10.5], "face": "(100)", "cells_in_the_ending": 1, "outer_planes_before_relaxing": "O, Ho₂ at 1.3 Å, Ho₂ at 1.6 Å, O₇ at 2.5 Å (the cut goes through a plane of O₈, and leaves it partly filled, with O)", "on_the_relaxed_bare_face": "each element's outermost atom lies at a depth of 0.0 Å for O and 1.2 Å for Ho", "note": "The lattice lengths are the unstrained crystal's, and the bare levels the strained film's.", "hse06_gap_eV": 5.54, "r2scan_rvv10_gap_without_spin_orbit_coupling_eV": 4.48, "spin_orbit_coupling_included": true, "bare_ionisation_energy_eV": 5.26, "bare_electron_affinity_eV": -0.28}, "fit": "1 cell of Ho₂O₃(100) on 6 of TiS₃(001), with [010] along [100], in 101.8 Å² and 304 atoms; the film is strained by −2.8% and −5.0% in the plane and +4.1% along its normal", "values": {"valence_offset_eV": -0.29, "conduction_offset_eV": 4.16, "work_of_separation_J_per_m2": 0.67, "shortest_distance_across_A": 1.55, "interface_dipole_eV": -0.88, "alignment": "straddling (type I), with the lower conduction edge in TiS₃ and the higher valence edge in TiS₃"}, "standard_errors": {}, "definitions": {"valence_offset_eV": "The film's valence edge less the substrate's.", "conduction_offset_eV": "The film's conduction edge less the substrate's.", "work_of_separation_J_per_m2": "The energy to part the interface into two relaxed slabs, with the film still strained.", "shortest_distance_across_A": "The shortest distance between an atom of the substrate and one of the film.", "interface_dipole_eV": "How far joining raises the film's levels against the substrate's, from where a common vacuum level puts them."}, "search": ["the learned potential PET-MAD, with D3's dispersion, relaxed 30 placings of 2 pairs of endings, and has a work of separation of 0.91 J/m² for this one", "TiS₃ ends, before relaxing and in one cell of its face, in S₂, Ti at 1.5 Å, S at 2.4 Å", "Ho₂O₃ ends, before relaxing and in one cell of its face, in O, Ho₂ at 1.3 Å, Ho₂ at 1.6 Å, O₇ at 2.5 Å (the cut goes through a plane of O₈, and leaves it partly filled, with O)", "the potential has no spin, and was given Y in place of Ho"], "other_endings": ["in the same DFT with Ho₂O₃ ending in O₂, Ho₂ at 1.3 Å, Ho₂ at 1.6 Å, O₆ at 2.4 Å (the cut goes through a plane of O₈, and leaves it partly filled, with O₂), which ranks 0.19 J/m² behind: valence offset −2.54 eV, conduction offset +1.91 eV, dipole −0.99 eV and work of separation 0.33 J/m², with a bare ionisation energy of 7.39 eV for Ho₂O₃ and O–S nearest across (its joined cell's furthest atom, of O, moved 0.92 Å)"], "bonding": "shortest distance across 1.55 Å (O–S, the film's atom first); contacts within 1.17 times their covalent radii and 0.7 Å of both atoms' shortest: O–S 1.0 per nm² at 1.55 Å, Ho–S 9.8 per nm² at 2.90–3.44 Å", "structure": {"cell_A": [[0.0, 9.976, 0.0], [-10.209, 0.0, 0.0], [0.0, 0.0, 64.0]], "symbols": "S S Ti S S Ti S S S S Ti S S Ti S S S S Ti S S Ti S S S S Ti S S Ti S S S S Ti S S Ti S S S S Ti S S Ti S S S S Ti S S Ti S S S S Ti S S Ti S S S S Ti S S Ti S S S S Ti S S Ti S S S S Ti S S Ti S S S S Ti S S Ti S S S S Ti S S Ti S S S S Ti S S Ti S S S S Ti S S Ti S S S S Ti S S Ti S S S S Ti S S Ti S S S S Ti S S Ti S S O Ho Ho Ho Ho O O O O O O O O O O O Ho Ho Ho Ho Ho Ho Ho Ho O O O O O O O O O O O O Ho Ho Ho Ho Ho Ho Ho Ho O O O O O O O O O O O O Ho Ho Ho Ho Ho Ho Ho Ho O O O O O O O O O O O O Ho Ho Ho Ho Ho Ho Ho Ho O O O O O O O O O O O O Ho Ho Ho Ho Ho Ho Ho Ho O O O O O O O O O O O O Ho Ho Ho Ho Ho Ho Ho Ho O O O O O O O O O O O O Ho Ho Ho Ho Ho Ho Ho Ho O O O O O O O O O O O Ho Ho Ho Ho O", "substrate_atoms": 144, "positions_from_the_learned_potential_A": [[-5.95, 4.88, 7.73], [-5.96, 1.92, 7.74], [-4.25, 0.9, 9.23], [-4.25, 3.4, 10.13], [-5.95, 0.9, 11.0], [-5.96, 3.39, 11.89], [-4.25, 2.37, 13.38], [-4.25, 4.4, 13.41], [-5.96, 1.03, 16.44], [-5.96, 3.06, 16.47], [-4.25, 2.03, 17.96], [-4.25, 4.53, 18.86], [-5.96, 2.03, 19.73], [-5.96, 4.53, 20.63], [-4.25, 3.51, 22.12], [-4.25, 0.55, 22.15], [-5.96, 2.17, 25.18], [-5.96, 4.2, 25.21], [-4.25, 3.17, 26.7], [-4.28, 0.66, 27.61], [-5.94, 3.16, 28.47], [-5.98, 0.67, 29.37], [-4.12, 4.68, 30.86], [-4.3, 1.68, 30.89], [-5.95, 9.86, 7.73], [-5.96, 6.91, 7.74], [-4.25, 5.89, 9.23], [-4.25, 8.39, 10.13], [-5.95, 5.89, 11.0], [-5.96, 8.38, 11.89], [-4.25, 7.36, 13.38], [-4.25, 9.39, 13.41], [-5.96, 6.02, 16.44], [-5.96, 8.05, 16.47], [-4.25, 7.02, 17.96], [-4.25, 9.52, 18.86], [-5.96, 7.02, 19.73], [-5.96, 9.52, 20.63], [-4.25, 8.49, 22.12], [-4.25, 5.53, 22.15], [-5.96, 7.16, 25.18], [-5.96, 9.18, 25.21], [-4.25, 8.16, 26.7], [-4.27, 5.68, 27.52], [-5.96, 8.16, 28.47], [-5.9, 5.69, 29.3], [-4.25, 9.61, 30.97], [-4.29, 6.71, 30.84], [-2.55, 4.88, 7.73], [-2.56, 1.92, 7.74], [-0.85, 0.9, 9.23], [-0.85, 3.4, 10.13], [-2.55, 0.9, 11.0], [-2.55, 3.39, 11.89], [-0.85, 2.37, 13.38], [-0.85, 4.4, 13.41], [-2.55, 1.03, 16.44], [-2.55, 3.06, 16.47], [-0.85, 2.03, 17.96], [-0.85, 4.53, 18.86], [-2.55, 2.03, 19.73], [-2.55, 4.53, 20.63], [-0.85, 3.51, 22.12], [-0.85, 0.55, 22.15], [-2.55, 2.17, 25.18], [-2.55, 4.2, 25.21], [-0.85, 3.17, 26.7], [-0.87, 0.66, 27.61], [-2.55, 3.19, 28.48], [-2.6, 0.63, 29.33], [-0.5, 4.57, 30.98], [-0.95, 1.71, 30.73], [-2.55, 9.86, 7.73], [-2.56, 6.91, 7.74], [-0.85, 5.89, 9.23], [-0.85, 8.39, 10.13], [-2.55, 5.89, 11.0], [-2.55, 8.38, 11.89], [-0.85, 7.36, 13.38], [-0.85, 9.39, 13.41], [-2.55, 6.02, 16.44], [-2.55, 8.05, 16.47], [-0.85, 7.02, 17.96], [-0.85, 9.52, 18.86], [-2.55, 7.02, 19.73], [-2.55, 9.52, 20.63], [-0.85, 8.49, 22.12], [-0.85, 5.53, 22.15], [-2.55, 7.16, 25.18], [-2.55, 9.18, 25.21], [-0.85, 8.16, 26.7], [-0.85, 5.64, 27.58], [-2.54, 8.15, 28.47], [-2.65, 5.7, 29.22], [-0.83, 9.64, 31.04], [-0.93, 6.56, 30.87], [-9.35, 4.88, 7.73], [-9.36, 1.92, 7.74], [-7.66, 0.9, 9.23], [-7.66, 3.4, 10.13], [-9.36, 0.9, 11.0], [-9.36, 3.39, 11.89], [-7.66, 2.37, 13.38], [-7.66, 4.4, 13.41], [-9.36, 1.03, 16.44], [-9.36, 3.06, 16.47], [-7.66, 2.03, 17.96], [-7.66, 4.53, 18.86], [-9.36, 2.03, 19.73], [-9.36, 4.53, 20.63], [-7.66, 3.51, 22.12], [-7.66, 0.55, 22.15], [-9.36, 2.17, 25.18], [-9.36, 4.2, 25.21], [-7.66, 3.17, 26.7], [-7.66, 0.69, 27.61], [-9.35, 3.16, 28.46], [-9.36, 0.63, 29.35], [-7.47, 4.58, 30.72], [-7.77, 1.62, 31.01], [-9.35, 9.86, 7.73], [-9.36, 6.91, 7.74], [-7.66, 5.89, 9.23], [-7.66, 8.39, 10.13], [-9.36, 5.89, 11.0], [-9.36, 8.38, 11.89], [-7.66, 7.36, 13.38], [-7.66, 9.39, 13.41], [-9.36, 6.02, 16.44], [-9.36, 8.05, 16.47], [-7.66, 7.02, 17.96], [-7.66, 9.52, 18.86], [-9.36, 7.02, 19.73], [-9.36, 9.52, 20.63], [-7.66, 8.49, 22.12], [-7.66, 5.53, 22.15], [-9.36, 7.16, 25.18], [-9.36, 9.18, 25.21], [-7.66, 8.16, 26.7], [-7.63, 5.68, 27.57], [-9.36, 8.15, 28.48], [-9.33, 5.67, 29.31], [-7.61, 9.57, 30.87], [-7.72, 6.61, 31.0], [-1.94, 6.17, 56.27], [-0.98, 7.6, 55.07], [-4.73, 2.05, 55.01], [-2.74, 5.02, 54.71], [-7.96, 9.82, 54.56], [-4.16, 6.38, 53.77], [-6.57, 1.52, 54.25], [-9.31, 8.19, 54.16], [-1.53, 3.38, 53.86], [-3.84, 0.88, 53.68], [-1.89, 8.86, 53.68], [-7.96, 4.84, 53.09], [-9.14, 1.06, 53.36], [-4.41, 3.64, 53.76], [-6.72, 8.65, 53.35], [-1.3, 6.14, 53.47], [-8.17, 7.17, 52.45], [-7.73, 2.56, 52.46], [-2.78, 2.42, 52.35], [-2.88, 7.36, 52.33], [-0.16, 4.5, 52.48], [-5.39, 0.07, 52.31], [-5.5, 5.25, 52.49], [-0.31, 9.62, 52.36], [-6.28, 3.68, 51.17], [-1.37, 1.13, 51.23], [-9.57, 6.01, 51.13], [-4.33, 8.62, 51.17], [-1.74, 3.87, 50.96], [-3.94, 5.83, 50.95], [-8.95, 8.74, 51.0], [-6.93, 0.97, 51.0], [-1.54, 8.34, 50.83], [-9.17, 3.22, 50.95], [-6.7, 6.48, 50.96], [-4.13, 1.42, 50.87], [-2.84, 9.86, 49.93], [-7.94, 4.86, 50.01], [-5.67, 2.35, 49.61], [-5.12, 7.3, 49.63], [-0.0, 7.38, 49.61], [-0.55, 2.4, 49.64], [-7.94, 9.84, 49.27], [-2.83, 4.86, 49.27], [-9.25, 1.43, 48.39], [-1.53, 6.42, 48.39], [-4.14, 3.29, 48.39], [-6.63, 8.28, 48.39], [-8.94, 5.91, 48.29], [-6.93, 3.81, 48.29], [-1.83, 0.92, 48.29], [-3.84, 8.79, 48.29], [-4.3, 6.06, 47.99], [-9.41, 8.64, 47.99], [-1.36, 3.66, 47.99], [-6.47, 1.07, 47.99], [-2.83, 2.36, 46.88], [-2.83, 7.35, 46.87], [-7.94, 7.35, 46.87], [-7.94, 2.36, 46.87], [-5.39, 9.51, 46.88], [-0.28, 5.19, 46.87], [-0.28, 0.2, 46.87], [-5.39, 4.52, 46.87], [-1.36, 8.65, 45.76], [-6.47, 6.06, 45.76], [-4.3, 1.07, 45.76], [-9.41, 3.66, 45.76], [-6.93, 8.79, 45.46], [-8.94, 0.92, 45.46], [-3.84, 3.81, 45.46], [-1.83, 5.91, 45.46], [-6.63, 3.29, 45.36], [-4.14, 8.28, 45.36], [-1.53, 1.43, 45.36], [-9.25, 6.42, 45.36], [-7.94, 4.86, 44.48], [-2.83, 9.84, 44.48], [-0.6, 7.35, 44.14], [-10.17, 2.36, 44.14], [-5.06, 2.36, 44.14], [-5.71, 7.35, 44.14], [-2.83, 4.86, 43.8], [-7.94, 9.84, 43.8], [-4.14, 6.42, 42.92], [-6.63, 1.43, 42.92], [-9.25, 8.28, 42.92], [-1.53, 3.29, 42.92], [-3.84, 0.92, 42.83], [-1.83, 8.79, 42.83], [-6.93, 5.91, 42.83], [-8.94, 3.81, 42.83], [-9.41, 1.07, 42.52], [-4.3, 3.66, 42.52], [-6.47, 8.64, 42.52], [-1.36, 6.06, 42.52], [-7.94, 7.35, 41.41], [-7.94, 2.36, 41.41], [-2.83, 2.36, 41.41], [-2.83, 7.35, 41.41], [-0.28, 4.52, 41.41], [-5.39, 0.2, 41.41], [-5.39, 5.19, 41.41], [-0.28, 9.51, 41.41], [-6.47, 3.66, 40.29], [-1.36, 1.07, 40.29], [-9.41, 6.06, 40.29], [-4.3, 8.64, 40.29], [-1.83, 3.81, 39.99], [-3.84, 5.91, 39.99], [-8.94, 8.79, 39.99], [-6.93, 0.92, 39.99], [-1.53, 8.28, 39.89], [-9.25, 3.29, 39.89], [-6.63, 6.42, 39.89], [-4.14, 1.43, 39.89], [-2.83, 9.84, 38.94], [-7.93, 4.86, 38.95], [-5.66, 2.41, 38.64], [-5.1, 7.37, 38.66], [-0.0, 7.31, 38.64], [-0.55, 2.33, 38.67], [-7.92, 9.83, 38.33], [-2.85, 4.85, 38.26], [-9.22, 1.39, 37.44], [-1.6, 6.47, 37.34], [-4.09, 3.23, 37.31], [-6.63, 8.29, 37.41], [-9.03, 5.85, 37.31], [-6.83, 3.88, 37.29], [-1.82, 0.96, 37.28], [-3.83, 8.73, 37.28], [-4.5, 6.03, 37.1], [-9.4, 8.59, 37.07], [-1.21, 3.68, 37.15], [-6.43, 1.09, 37.09], [-2.64, 2.52, 35.82], [-3.02, 7.16, 35.8], [-7.97, 7.36, 35.89], [-7.87, 2.33, 35.92], [-5.34, 9.63, 35.91], [-0.4, 5.2, 35.81], [-0.29, 0.06, 35.92], [-5.27, 4.5, 35.74], [-1.6, 8.61, 34.88], [-6.41, 6.11, 34.48], [-4.04, 1.08, 34.85], [-9.43, 3.56, 34.79], [-6.93, 8.86, 34.58], [-8.9, 0.83, 34.63], [-2.84, 4.85, 35.19], [-6.65, 3.38, 34.42], [-4.24, 8.25, 34.22], [-1.41, 1.44, 34.26], [-9.26, 6.33, 34.48], [-8.03, 4.84, 33.6], [-2.8, 9.83, 33.62], [-9.88, 2.03, 33.29], [-5.98, 7.75, 33.19], [-9.95, 4.16, 32.27]], "relaxed_positions_A": [[-5.95, 4.88, 7.73], [-5.96, 1.92, 7.74], [-4.25, 0.9, 9.23], [-4.25, 3.4, 10.13], [-5.95, 0.9, 11.0], [-5.96, 3.39, 11.89], [-4.25, 2.37, 13.38], [-4.25, 4.4, 13.41], [-5.96, 1.03, 16.44], [-5.96, 3.06, 16.47], [-4.25, 2.03, 17.96], [-4.25, 4.53, 18.86], [-5.96, 2.03, 19.73], [-5.96, 4.53, 20.63], [-4.25, 3.51, 22.12], [-4.25, 0.55, 22.15], [-5.96, 2.17, 25.18], [-5.96, 4.2, 25.21], [-4.25, 3.17, 26.7], [-4.27, 0.67, 27.61], [-5.94, 3.16, 28.48], [-5.97, 0.68, 29.38], [-4.12, 4.68, 30.9], [-4.32, 1.7, 30.89], [-5.95, 9.86, 7.73], [-5.96, 6.91, 7.74], [-4.25, 5.89, 9.23], [-4.25, 8.39, 10.13], [-5.95, 5.89, 11.0], [-5.96, 8.38, 11.89], [-4.25, 7.36, 13.38], [-4.25, 9.39, 13.41], [-5.96, 6.02, 16.44], [-5.96, 8.05, 16.47], [-4.25, 7.02, 17.96], [-4.25, 9.52, 18.86], [-5.96, 7.02, 19.73], [-5.96, 9.52, 20.63], [-4.25, 8.49, 22.12], [-4.25, 5.53, 22.15], [-5.96, 7.16, 25.18], [-5.96, 9.18, 25.21], [-4.25, 8.16, 26.7], [-4.29, 5.68, 27.52], [-5.96, 8.17, 28.48], [-5.91, 5.69, 29.33], [-4.24, 9.62, 30.98], [-4.28, 6.71, 30.85], [-2.55, 4.88, 7.73], [-2.56, 1.92, 7.74], [-0.85, 0.9, 9.23], [-0.85, 3.4, 10.13], [-2.55, 0.9, 11.0], [-2.55, 3.39, 11.89], [-0.85, 2.37, 13.38], [-0.85, 4.4, 13.41], [-2.55, 1.03, 16.44], [-2.55, 3.06, 16.47], [-0.85, 2.03, 17.96], [-0.85, 4.53, 18.86], [-2.55, 2.03, 19.73], [-2.55, 4.53, 20.63], [-0.85, 3.51, 22.12], [-0.85, 0.55, 22.15], [-2.55, 2.17, 25.18], [-2.55, 4.2, 25.21], [-0.85, 3.17, 26.7], [-0.87, 0.67, 27.62], [-2.55, 3.18, 28.49], [-2.6, 0.64, 29.35], [-0.47, 4.56, 30.98], [-0.96, 1.7, 30.79], [-2.55, 9.86, 7.73], [-2.56, 6.91, 7.74], [-0.85, 5.89, 9.23], [-0.85, 8.39, 10.13], [-2.55, 5.89, 11.0], [-2.55, 8.38, 11.89], [-0.85, 7.36, 13.38], [-0.85, 9.39, 13.41], [-2.55, 6.02, 16.44], [-2.55, 8.05, 16.47], [-0.85, 7.02, 17.96], [-0.85, 9.52, 18.86], [-2.55, 7.02, 19.73], [-2.55, 9.52, 20.63], [-0.85, 8.49, 22.12], [-0.85, 5.53, 22.15], [-2.55, 7.16, 25.18], [-2.55, 9.18, 25.21], [-0.85, 8.16, 26.7], [-0.85, 5.65, 27.6], [-2.55, 8.15, 28.49], [-2.69, 5.69, 29.23], [-0.84, 9.62, 31.0], [-0.91, 6.55, 30.88], [-9.35, 4.88, 7.73], [-9.36, 1.92, 7.74], [-7.66, 0.9, 9.23], [-7.66, 3.4, 10.13], [-9.36, 0.9, 11.0], [-9.36, 3.39, 11.89], [-7.66, 2.37, 13.38], [-7.66, 4.4, 13.41], [-9.36, 1.03, 16.44], [-9.36, 3.06, 16.47], [-7.66, 2.03, 17.96], [-7.66, 4.53, 18.86], [-9.36, 2.03, 19.73], [-9.36, 4.53, 20.63], [-7.66, 3.51, 22.12], [-7.66, 0.55, 22.15], [-9.36, 2.17, 25.18], [-9.36, 4.2, 25.21], [-7.66, 3.17, 26.7], [-7.67, 0.68, 27.62], [-9.34, 3.16, 28.47], [-9.37, 0.64, 29.38], [-7.48, 4.58, 30.75], [-7.77, 1.62, 31.04], [-9.35, 9.86, 7.73], [-9.36, 6.91, 7.74], [-7.66, 5.89, 9.23], [-7.66, 8.39, 10.13], [-9.36, 5.89, 11.0], [-9.36, 8.38, 11.89], [-7.66, 7.36, 13.38], [-7.66, 9.39, 13.41], [-9.36, 6.02, 16.44], [-9.36, 8.05, 16.47], [-7.66, 7.02, 17.96], [-7.66, 9.52, 18.86], [-9.36, 7.02, 19.73], [-9.36, 9.52, 20.63], [-7.66, 8.49, 22.12], [-7.66, 5.53, 22.15], [-9.36, 7.16, 25.18], [-9.36, 9.18, 25.21], [-7.66, 8.16, 26.7], [-7.63, 5.68, 27.57], [-9.36, 8.16, 28.49], [-9.31, 5.69, 29.32], [-7.62, 9.57, 30.87], [-7.7, 6.62, 31.01], [-1.94, 6.18, 56.2], [-0.98, 7.6, 55.01], [-4.73, 2.05, 54.94], [-2.74, 5.02, 54.64], [-7.96, 9.82, 54.5], [-4.16, 6.39, 53.71], [-6.57, 1.53, 54.19], [-9.31, 8.2, 54.1], [-1.53, 3.39, 53.79], [-3.84, 0.88, 53.62], [-1.89, 8.87, 53.61], [-7.96, 4.85, 53.03], [-9.14, 1.06, 53.3], [-4.41, 3.65, 53.7], [-6.72, 8.66, 53.29], [-1.3, 6.15, 53.41], [-8.18, 7.17, 52.39], [-7.73, 2.56, 52.4], [-2.78, 2.43, 52.29], [-2.88, 7.36, 52.26], [-0.16, 4.5, 52.42], [-5.39, 0.08, 52.24], [-5.51, 5.25, 52.42], [-0.31, 9.62, 52.29], [-6.28, 3.69, 51.11], [-1.37, 1.13, 51.17], [-9.57, 6.02, 51.06], [-4.33, 8.63, 51.11], [-1.74, 3.88, 50.9], [-3.94, 5.83, 50.88], [-8.96, 8.75, 50.94], [-6.93, 0.98, 50.93], [-1.54, 8.34, 50.76], [-9.17, 3.23, 50.89], [-6.7, 6.49, 50.9], [-4.13, 1.43, 50.8], [-2.84, 9.87, 49.87], [-7.94, 4.86, 49.95], [-5.67, 2.35, 49.55], [-5.12, 7.31, 49.56], [-0.0, 7.38, 49.54], [-0.56, 2.41, 49.58], [-7.94, 9.85, 49.2], [-2.83, 4.86, 49.2], [-9.25, 1.44, 48.32], [-1.53, 6.43, 48.32], [-4.14, 3.3, 48.32], [-6.63, 8.29, 48.32], [-8.94, 5.91, 48.23], [-6.93, 3.81, 48.23], [-1.83, 0.93, 48.23], [-3.84, 8.8, 48.23], [-4.3, 6.06, 47.92], [-9.41, 8.65, 47.92], [-1.37, 3.66, 47.92], [-6.47, 1.08, 47.92], [-2.83, 2.37, 46.81], [-2.83, 7.36, 46.81], [-7.94, 7.36, 46.81], [-7.94, 2.37, 46.81], [-5.39, 9.52, 46.81], [-0.28, 5.2, 46.81], [-0.28, 0.21, 46.81], [-5.39, 4.53, 46.81], [-1.37, 8.65, 45.7], [-6.47, 6.06, 45.7], [-4.3, 1.07, 45.7], [-9.41, 3.66, 45.7], [-6.93, 8.8, 45.39], [-8.94, 0.92, 45.39], [-3.84, 3.81, 45.39], [-1.83, 5.91, 45.39], [-6.63, 3.3, 45.3], [-4.14, 8.29, 45.3], [-1.53, 1.44, 45.3], [-9.25, 6.43, 45.3], [-7.94, 4.86, 44.42], [-2.83, 9.85, 44.42], [-0.6, 7.36, 44.08], [-10.17, 2.37, 44.08], [-5.06, 2.37, 44.08], [-5.71, 7.36, 44.08], [-2.83, 4.86, 43.74], [-7.94, 9.85, 43.74], [-4.14, 6.43, 42.86], [-6.63, 1.44, 42.86], [-9.25, 8.29, 42.86], [-1.53, 3.3, 42.86], [-3.84, 0.93, 42.76], [-1.83, 8.8, 42.76], [-6.93, 5.91, 42.76], [-8.94, 3.81, 42.76], [-9.41, 1.07, 42.46], [-4.3, 3.66, 42.46], [-6.47, 8.65, 42.46], [-1.36, 6.06, 42.46], [-7.94, 7.36, 41.34], [-7.94, 2.37, 41.34], [-2.83, 2.37, 41.34], [-2.83, 7.36, 41.34], [-0.28, 4.53, 41.34], [-5.39, 0.21, 41.34], [-5.39, 5.2, 41.34], [-0.28, 9.52, 41.34], [-6.47, 3.66, 40.23], [-1.36, 1.07, 40.23], [-9.41, 6.06, 40.23], [-4.3, 8.65, 40.23], [-1.83, 3.81, 39.93], [-3.84, 5.91, 39.93], [-8.94, 8.8, 39.93], [-6.93, 0.93, 39.93], [-1.53, 8.29, 39.83], [-9.25, 3.3, 39.83], [-6.63, 6.43, 39.83], [-4.14, 1.44, 39.83], [-2.83, 9.85, 38.92], [-7.93, 4.86, 38.93], [-5.67, 2.41, 38.62], [-5.1, 7.37, 38.64], [0.0, 7.32, 38.62], [-0.56, 2.34, 38.64], [-7.93, 9.84, 38.3], [-2.85, 4.85, 38.23], [-9.22, 1.39, 37.42], [-1.6, 6.47, 37.33], [-4.1, 3.25, 37.29], [-6.63, 8.31, 37.4], [-9.03, 5.85, 37.29], [-6.83, 3.89, 37.27], [-1.83, 0.98, 37.26], [-3.83, 8.73, 37.26], [-4.51, 6.04, 37.08], [-9.4, 8.6, 37.04], [-1.22, 3.68, 37.12], [-6.43, 1.1, 37.06], [-2.63, 2.54, 35.83], [-3.03, 7.16, 35.82], [-7.98, 7.35, 35.92], [-7.86, 2.35, 35.94], [-5.35, 9.62, 35.94], [-0.4, 5.22, 35.84], [-0.29, 0.09, 35.94], [-5.27, 4.5, 35.76], [-1.63, 8.64, 34.93], [-6.43, 6.11, 34.51], [-4.02, 1.05, 34.9], [-9.43, 3.59, 34.81], [-6.94, 8.86, 34.61], [-8.9, 0.86, 34.64], [-2.84, 4.86, 35.21], [-6.67, 3.4, 34.42], [-4.25, 8.25, 34.23], [-1.41, 1.45, 34.26], [-9.26, 6.34, 34.49], [-8.03, 4.85, 33.64], [-2.81, 9.83, 33.69], [-9.89, 2.08, 33.36], [-5.99, 7.74, 33.26], [-9.93, 4.19, 32.29]], "largest_force_eV_per_A": 0.069}, "notes_on_the_results": {"warnings": ["Alone, the slab of Ho₂O₃ has states deep in its gap, as a face that isn't fully reconstructed does. Its bare levels, the dipole and the work may therefore be far from a real surface's, and so may the line-up where the crystals hardly bond.", "The joined cell has next to no gap in r²SCAN, so the offsets depend on how the states there are filled.", "The joined cell has rearranged, moving an atom of O in Ho₂O₃ by 1.6 Å, and another search could end elsewhere.", "Alone, the slab of Ho₂O₃ has rearranged, moving an atom of O by 1.7 Å, much as in the joined cell. Its bare levels are that slab's, and the work is measured against it."]}, "run_times": ["structure search with the learned potential PET-MAD and D3 (304 atoms): 834 s on 16 vCPUs (AMD EPYC).", "r²SCAN+rVV10 potentials and edges of a bulk crystal in our DFT code, 2 runs (8 to 40 atoms): 4 to 13 s each on 16 vCPUs (AMD EPYC, Intel Xeon).", "HSE06 band edges of a bulk crystal in our DFT code (8 atoms): 6 s on 16 vCPUs (AMD EPYC).", "HSE06 band edges of a bulk crystal in our DFT code (40 atoms): 229 s on 60 vCPUs (Intel Xeon).", "r²SCAN+rVV10 relaxation of a slab in our DFT code, 5 runs (144 to 304 atoms): 139 to 2,977 s each on 16 vCPUs (AMD EPYC, Intel Xeon).", "r²SCAN+rVV10 single point of a slab in our DFT code, 5 runs (144 to 304 atoms): 44 to 1,471 s each on 16 vCPUs (AMD EPYC)."]}